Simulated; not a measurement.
{"formula": "BaAg2Ga5", "space_group": "Immm", "property": "Bader charges", "method": {"name": "r²SCAN, with Bader's analysis of the density", "program": "our DFT code", "known_error": "In our tests on over 100 crystals, our DFT code's and VASP's mean charges of an element differed by 0.01 e in the median, and by about 0.3 e at most, in perchlorates, where our DFT code's match a calculation with all the electrons."}, "notes": ["A Bader charge is not an oxidation state: in a salt it's usually smaller, and in an alloy it also counts how the atoms share the space.", "Our own script averages the atoms' charges, and gives any maximum of the density on a bond between two like atoms of a non-metal or metalloid to those atoms.", "Electrons between the atoms, as in an electride, count as an atom's unless the density has a maximum there."], "structure": {"cell": {"a": 4.402, "b": 7.309, "c": 10.483}, "sites": [["Ba", "2a", 0, 0, 0], ["Ag", "4j", 0.5, 0, 0.255], ["Ga", "2d", 0.5, 0, 0.5], ["Ga", "8l", 0, 0.1827, 0.365]], "relaxed_in": "r²SCAN", "starting_structure": "a guess, made by putting other elements into a known structure and scaling its cell"}, "values": {"mean_charges_e": {"Ba": 1.26, "Ag": -0.51, "Ga": -0.05}, "mean_basin_volumes_Å3": {"Ba": 26.4, "Ag": 22.0, "Ga": 19.6}}, "ground_state": {"method": "r²SCAN", "program": "our DFT code", "energy_above_hull_meV_per_atom": 99, "magnetic_order": "none"}, "notes_on_the_results": {"notes": ["The remaining notes are on the crystal's structure and ground state.", "The crystal's relaxation began in space group C2/m with 8 atoms in the primitive cell, and ended within 0.03 Å of the higher symmetry of space group Immm."]}, "run_times": {"this_property": ["Our DFT code, r²SCAN single point with Bader charges (8 atoms, 540 k-points): 26 s on 16 vCPUs (Intel Xeon)."]}}